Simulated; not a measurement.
{"series": "Wet etching by F⁻, with 4 further water molecules: Si(OSiH₃)–OSiH₃, with OH or F on the centre", "what_changes": "the number of F groups on the centre", "about": "These values are gathered from the members' own records, and the series may have further members that aren't given here. A pair of members is compared in the methods that have both. The methods disagree on it if two put it in opposite orders, each by more than any stated margin, and it's otherwise too close to tell if one is within that margin. Signs are counted likewise. A percentage is null where the mean size is within the margin. Agreement between methods doesn't show that they're right.", "quantities": [{"quantity": "the free-energy barrier at 25 °C, in kJ/mol, as the largest rise from the separate reactants, their complex or an intermediate", "methods_and_checks": ["Each cluster is a free molecule, whose name gives the bond that breaks after a dash, or as atoms 1 and 2 of its SMILES, and one step's rate isn't a film's etch rate. The functionals' values are def2-TZVPD single points by PySCF 2.15.1, in SMD water unless another continuum is named, on B3LYP-D4's structures, which a learned potential proposed, and with B3LYP-D4's vibrations. Any CCSD(T) is Psi4 1.11's DLPNO, with MP2's correction to the basis limit and ωB97M-V's solvation. The separate reactants are the cluster alone, and the etchant with its waters, each at 1 mol/L but for water, which is pure. Every method's barrier is along the path whose top is the lowest found by ωB97M-V, though it may start from a minimum beside that path, and every method's highest free energy is on that same path, which needn't be the lowest by the other methods. These calculations missed their check against measurements. ωB97M-V's barriers are 13 kJ/mol (17%) off on average for molecules in water, and order 49 of 53 clearly different pairs rightly, but its differences are about as far off as the measured ones are large. Against films' etch rates it's 27 kJ/mol (30%) off for Si, Ge and their compounds, and 44 (54%) too low for metals' oxides. It orders only 24 of 35 clear pairs of films rightly, and wrongly makes nitride faster than silica in dilute HF, and Ge slower than Si in H₂O₂."], "members": [{"member": "Si(OSiH₃)(OH)₂–OSiH₃", "note": "Associative.", "ωB97M-V": 76.8, "PBE0-D3(BJ)": 76.7, "r²SCAN-D4": 65.3, "LC-ωPBE-D3(BJ)": 88.5, "ωB97M-V in C-PCM": 67.6}, {"member": "Si(OSiH₃)F₂–OSiH₃", "note": "Associative.", "ωB97M-V": 54.7, "PBE0-D3(BJ)": 57.6, "r²SCAN-D4": 36.6, "LC-ωPBE-D3(BJ)": 59.6, "ωB97M-V in C-PCM": 51.4}], "agreement": {"margin": 4.0, "all methods": {"on_each_member's_sign": {"agree": 2, "disagree": 0}, "on_each_pair's_order": {"agree": 1, "disagree": 0}}, "PBE0-D3(BJ) against ωB97M-V": {"on_each_member's_sign": {"agree": 2, "disagree": 0}, "on_each_pair's_order": {"agree": 1, "disagree": 0}, "mean_difference": 1.4, "mean_absolute_difference_as_percent_of_the_mean_size": 2.3, "mean_absolute_difference_in_changes_between_members_as_percent_of_their_mean_size": 13.6}, "r²SCAN-D4 against ωB97M-V": {"on_each_member's_sign": {"agree": 2, "disagree": 0}, "on_each_pair's_order": {"agree": 1, "disagree": 0}, "mean_difference": -14.8, "mean_absolute_difference_as_percent_of_the_mean_size": 22.5, "mean_absolute_difference_in_changes_between_members_as_percent_of_their_mean_size": 29.9}, "LC-ωPBE-D3(BJ) against ωB97M-V": {"on_each_member's_sign": {"agree": 2, "disagree": 0}, "on_each_pair's_order": {"agree": 1, "disagree": 0}, "mean_difference": 8.3, "mean_absolute_difference_as_percent_of_the_mean_size": 12.6, "mean_absolute_difference_in_changes_between_members_as_percent_of_their_mean_size": 30.8}, "ωB97M-V in C-PCM against ωB97M-V": {"on_each_member's_sign": {"agree": 2, "disagree": 0}, "on_each_pair's_order": {"agree": 1, "disagree": 0}, "mean_difference": -6.25, "mean_absolute_difference_as_percent_of_the_mean_size": 9.5, "mean_absolute_difference_in_changes_between_members_as_percent_of_their_mean_size": 26.7}}}, {"quantity": "the path's highest free energy above the separate reactants at 25 °C, in kJ/mol", "methods_and_checks": ["Each cluster is a free molecule, whose name gives the bond that breaks after a dash, or as atoms 1 and 2 of its SMILES, and one step's rate isn't a film's etch rate. The functionals' values are def2-TZVPD single points by PySCF 2.15.1, in SMD water unless another continuum is named, on B3LYP-D4's structures, which a learned potential proposed, and with B3LYP-D4's vibrations. Any CCSD(T) is Psi4 1.11's DLPNO, with MP2's correction to the basis limit and ωB97M-V's solvation. The separate reactants are the cluster alone, and the etchant with its waters, each at 1 mol/L but for water, which is pure. Every method's barrier is along the path whose top is the lowest found by ωB97M-V, though it may start from a minimum beside that path, and every method's highest free energy is on that same path, which needn't be the lowest by the other methods. These calculations missed their check against measurements. ωB97M-V's barriers are 13 kJ/mol (17%) off on average for molecules in water, and order 49 of 53 clearly different pairs rightly, but its differences are about as far off as the measured ones are large. Against films' etch rates it's 27 kJ/mol (30%) off for Si, Ge and their compounds, and 44 (54%) too low for metals' oxides. It orders only 24 of 35 clear pairs of films rightly, and wrongly makes nitride faster than silica in dilute HF, and Ge slower than Si in H₂O₂."], "members": [{"member": "Si(OSiH₃)(OH)₂–OSiH₃", "ωB97M-V": 76.8, "PBE0-D3(BJ)": 76.7, "r²SCAN-D4": 65.3, "LC-ωPBE-D3(BJ)": 88.5, "ωB97M-V in C-PCM": 67.6}, {"member": "Si(OSiH₃)F₂–OSiH₃", "ωB97M-V": 54.7, "PBE0-D3(BJ)": 57.6, "r²SCAN-D4": 36.6, "LC-ωPBE-D3(BJ)": 59.6, "ωB97M-V in C-PCM": 51.2}], "agreement": {"margin": 4.0, "all methods": {"on_each_member's_sign": {"agree": 2, "disagree": 0}, "on_each_pair's_order": {"agree": 1, "disagree": 0}}, "PBE0-D3(BJ) against ωB97M-V": {"on_each_member's_sign": {"agree": 2, "disagree": 0}, "on_each_pair's_order": {"agree": 1, "disagree": 0}, "mean_difference": 1.4, "mean_absolute_difference_as_percent_of_the_mean_size": 2.3, "mean_absolute_difference_in_changes_between_members_as_percent_of_their_mean_size": 13.6}, "r²SCAN-D4 against ωB97M-V": {"on_each_member's_sign": {"agree": 2, "disagree": 0}, "on_each_pair's_order": {"agree": 1, "disagree": 0}, "mean_difference": -14.8, "mean_absolute_difference_as_percent_of_the_mean_size": 22.5, "mean_absolute_difference_in_changes_between_members_as_percent_of_their_mean_size": 29.9}, "LC-ωPBE-D3(BJ) against ωB97M-V": {"on_each_member's_sign": {"agree": 2, "disagree": 0}, "on_each_pair's_order": {"agree": 1, "disagree": 0}, "mean_difference": 8.3, "mean_absolute_difference_as_percent_of_the_mean_size": 12.6, "mean_absolute_difference_in_changes_between_members_as_percent_of_their_mean_size": 30.8}, "ωB97M-V in C-PCM against ωB97M-V": {"on_each_member's_sign": {"agree": 2, "disagree": 0}, "on_each_pair's_order": {"agree": 1, "disagree": 0}, "mean_difference": -6.35, "mean_absolute_difference_as_percent_of_the_mean_size": 9.7, "mean_absolute_difference_in_changes_between_members_as_percent_of_their_mean_size": 25.8}}}]}